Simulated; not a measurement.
{"material": "P31c Ge₃N₄(10-10) on Cmcm Sr₂Ta₂O₇(010)", "family": "junctions of semiconductors and insulators", "design": {"substrate": "Sr2Ta2O7", "film": "Ge3N4", "fit": 1}, "method": "One abrupt interface between two stoichiometric slabs in vacuum, at 0 K, with the film strained to the substrate. Indices are on the axes of each space group's standard setting. Each crystal was relaxed beforehand in r²SCAN+rVV10 in VASP. The learned potential PET-MAD ranked its faces and endings, and with D3 chose the arrangement, and but for magnetic metals and some other magnets set the film's thinning and inner displacements and each slab's far face, which DFT holds as they are. r²SCAN+rVV10 in our DFT code (PAW, 480 eV, dipole correction) relaxed up to 6 Å on each side of the interface, and the same atoms of each slab alone, for up to three pairs of endings. The values are those of the pair with the highest work of separation less the cost of its two cuts, which is the potential's less what the bare slabs gain in DFT. Band edges are those of the unstrained bulk crystals in HSE06, plus any spin–orbit shift from r²SCAN in VASP, lined up by the atoms' potentials in each slab's middle, and followed to the interface along any field there.", "check_against_measurements": {"summary": "The valence offsets were compared with published measurements on 103 pairs, whatever face was measured, and the conduction offsets on 40, many of them derived from measured gaps. They were 0.91 and 0.93 eV off (root mean square). Half of the valence offsets were within 0.38 eV, but 19 missed by over 1 eV, and the worst by 3.9 eV. Sorted afterwards, those with a face that is said to be made neutral by a partly filled plane, or with a warning of a field, did no better than predicting no change, and those with a gap of over 6 eV were about 1.2 eV off. The work and the dipole are unchecked. About a fifth of the library was added after this comparison: most of its magnets, ordered alloys and semimetals, every crystal of over 24 atoms, and those with Pr, Nd or a noble gas.", "properties": {"valence offset": {"bar": "missed, with a mean error in a change of 0.92 eV, against a bar of 0.35 and 1.76 for predicting no change", "least_change_taken_as_resolved": "0.95 eV"}, "conduction offset": {"bar": "missed, with a mean error in a change of 0.70 eV, against a bar of 0.35 and 1.42 for predicting no change", "least_change_taken_as_resolved": "0.95 eV"}}}, "known_limit": "Our DFT code often warns that a k-mesh, which is shifted off Γ, lacks the crystal's symmetry. For 107 bulk crystals with that warning, the HSE06 gaps were within 0.1 eV of VASP's. Its effect on the slabs is untested.", "warnings": ["Only those faces of Ge₃N₄ that have small cells were tried, so it may have one of lower energy.", "Nothing tests how far the two crystals would react in time, or whether this interface could be grown. Other faces, endings or oxygen contents can give very different values."], "caution": "Some of these results are doubtful; see the notes after them.", "substrate": {"formula": "Sr2Ta2O7", "space_group": "Cmcm", "lattice_lengths_A": [3.955, 27.185, 5.689], "face": "(010)", "cells_in_the_ending": 1, "outer_planes_before_relaxing": "SrO₂, TaO at 1.6 Å", "on_the_relaxed_bare_face": "each element's outermost atom lies at a depth of 0.0 Å for O, 0.5 Å for Sr and 1.2 Å for Ta", "hse06_gap_eV": 4.36, "r2scan_rvv10_gap_without_spin_orbit_coupling_eV": 3.43, "spin_orbit_coupling_included": true, "bare_ionisation_energy_eV": 7.55, "bare_electron_affinity_eV": 3.2}, "film": {"formula": "Ge3N4", "space_group": "P31c", "lattice_lengths_A": [8.207, 8.207, 5.936], "face": "(10-10)", "cells_in_the_ending": 1, "outer_planes_before_relaxing": "Ge, GeN at 0.7 Å, N₄ at 1.3 Å, Ge at 1.8 Å (the cut goes through a plane of Ge₂, and leaves it partly filled, with Ge)", "on_the_relaxed_bare_face": "each element's outermost atom lies at a depth of 0.0 Å for Ge and 0.1 Å for N", "note": "The lattice lengths are the unstrained crystal's, and the bare levels the strained film's.", "hse06_gap_eV": 3.82, "r2scan_rvv10_gap_without_spin_orbit_coupling_eV": 2.77, "spin_orbit_coupling_included": true, "bare_ionisation_energy_eV": 6.3, "bare_electron_affinity_eV": 2.47}, "fit": "1 cell of Ge₃N₄(10-10) on 2 of Sr₂Ta₂O₇(010), with [0001] along [001], in 45.0 Å² and 172 atoms; the film is strained by −3.6% and −4.2% in the plane and +2.8% along its normal", "values": {"valence_offset_eV": 3.22, "conduction_offset_eV": 2.69, "work_of_separation_J_per_m2": 1.86, "shortest_distance_across_A": 1.82, "interface_dipole_eV": 1.96, "alignment": "staggered (type II), with the lower conduction edge in Sr₂Ta₂O₇ and the higher valence edge in Ge₃N₄"}, "standard_errors": {}, "definitions": {"valence_offset_eV": "The film's valence edge less the substrate's.", "conduction_offset_eV": "The film's conduction edge less the substrate's.", "work_of_separation_J_per_m2": "The energy to part the interface into two relaxed slabs, with the film still strained.", "shortest_distance_across_A": "The shortest distance between an atom of the substrate and one of the film.", "interface_dipole_eV": "How far joining raises the film's levels against the substrate's, from where a common vacuum level puts them."}, "search": ["the learned potential PET-MAD, with D3's dispersion, relaxed 32 placings, and has a work of separation of 1.88 J/m² for this one", "Sr₂Ta₂O₇ ends, before relaxing and in one cell of its face, in SrO₂, TaO at 1.6 Å", "Ge₃N₄ ends, before relaxing and in one cell of its face, in Ge, GeN at 0.7 Å, N₄ at 1.3 Å, Ge at 1.8 Å (the cut goes through a plane of Ge₂, and leaves it partly filled, with Ge)"], "other_endings": [], "bonding": "shortest distance across 1.82 Å (Ge–O, the film's atom first); contacts within 1.17 times their covalent radii and 0.7 Å of both atoms' shortest: Ge–O 4.4 per nm² at 1.82–1.94 Å, N–Sr 8.9 per nm² at 2.36–2.92 Å", "structure": {"cell_A": [[0.0, 5.689, 0.0], [-7.91, 0.0, 0.0], [0.0, 0.0, 61.44]], "symbols": "Sr O O Ta O O O Ta Sr O O O O Sr Ta O O O Ta O O Sr Sr O O Ta O O O Ta Sr O O O O Sr Ta O O O Ta O O Sr Sr O O Ta O O O Ta Sr O O O O Sr Ta O O O Ta O O Sr Sr O O Ta O O O Ta Sr O O O O Sr Ta O O O Ta O O Sr Ge Ge N N N N N Ge Ge Ge Ge N N N N N N Ge Ge Ge Ge N N N N N Ge Ge Ge Ge N N N N N Ge Ge Ge Ge N N N N N N Ge Ge Ge Ge N N N N N Ge Ge Ge Ge N N N N N Ge Ge Ge Ge N N N N N N Ge Ge Ge Ge N N N N N Ge Ge", "substrate_atoms": 88, "positions_from_the_learned_potential_A": [[-3.95, 4.26, 7.35], [-1.98, 2.86, 6.84], [-1.98, 5.66, 6.85], [-1.98, 1.42, 7.96], [-3.95, 1.42, 8.32], [-1.98, 2.82, 9.68], [-1.98, 0.03, 9.69], [-1.97, 4.27, 10.91], [-3.95, 1.42, 10.93], [-3.95, 4.27, 11.12], [-1.98, 2.84, 12.4], [-1.98, 0.0, 12.4], [-0.0, 1.42, 13.69], [-0.0, 4.27, 13.86], [-1.98, 1.42, 13.9], [-1.98, 2.89, 15.11], [-1.98, 5.64, 15.11], [-0.0, 4.27, 16.47], [-1.98, 4.27, 16.76], [-1.98, 2.91, 18.03], [-1.98, 5.63, 18.03], [-0.0, 1.42, 18.19], [-1.98, 4.27, 20.21], [-3.95, 2.78, 20.37], [-3.95, 0.06, 20.37], [-3.95, 1.42, 21.65], [-1.98, 1.42, 21.93], [-0.0, 2.8, 23.29], [-0.0, 0.05, 23.29], [-3.95, 4.27, 24.5], [-1.98, 1.42, 24.54], [-1.98, 4.27, 24.72], [-3.95, 2.84, 26.0], [-3.95, 0.0, 26.0], [-1.98, 1.41, 27.26], [-2.0, 4.27, 27.45], [-3.94, 1.42, 27.48], [-3.93, 2.79, 28.79], [-3.97, 5.59, 28.67], [-1.99, 4.28, 30.22], [-3.97, 4.38, 30.41], [-7.91, 2.63, 31.24], [-7.44, 5.44, 31.68], [-1.96, 1.66, 32.51], [-7.91, 4.26, 7.35], [-5.93, 2.86, 6.84], [-5.93, 5.66, 6.85], [-5.93, 1.42, 7.96], [-7.91, 1.42, 8.32], [-5.94, 2.82, 9.68], [-5.93, 0.03, 9.69], [-5.93, 4.27, 10.91], [-7.9, 1.42, 10.93], [-7.91, 4.27, 11.12], [-5.93, 2.84, 12.4], [-5.93, 0.0, 12.4], [-3.95, 1.42, 13.69], [-3.95, 4.27, 13.86], [-5.93, 1.42, 13.9], [-5.93, 2.89, 15.11], [-5.93, 5.64, 15.11], [-3.95, 4.27, 16.47], [-5.93, 4.27, 16.76], [-5.93, 2.91, 18.03], [-5.93, 5.63, 18.03], [-3.95, 1.42, 18.19], [-5.93, 4.27, 20.21], [0.0, 2.78, 20.37], [0.0, 0.06, 20.37], [0.0, 1.42, 21.65], [-5.93, 1.42, 21.93], [-3.95, 2.8, 23.29], [-3.95, 0.05, 23.29], [0.0, 4.27, 24.5], [-5.93, 1.42, 24.54], [-5.93, 4.27, 24.72], [0.0, 2.84, 26.0], [0.0, 0.0, 26.0], [-5.93, 1.43, 27.38], [-5.92, 4.27, 27.4], [-0.02, 1.43, 27.45], [-0.01, 3.01, 28.58], [-0.0, 0.08, 28.8], [-5.92, 4.22, 29.9], [-0.02, 4.16, 30.31], [-4.35, 3.03, 31.76], [-4.03, 0.15, 31.44], [-5.91, 1.46, 30.5], [-6.77, 2.75, 54.6], [-5.06, 5.5, 53.76], [-6.48, 4.56, 54.3], [-5.72, 1.57, 53.71], [-3.47, 4.85, 53.89], [-0.49, 2.96, 53.71], [-1.11, 0.19, 53.3], [-7.88, 4.6, 53.06], [-0.85, 1.74, 52.45], [-5.74, 1.74, 51.84], [-2.78, 5.54, 52.37], [-2.45, 1.57, 51.64], [-4.88, 0.15, 51.69], [-7.39, 4.56, 51.25], [-7.42, 1.74, 51.2], [-4.89, 3.09, 51.1], [-2.36, 4.41, 50.96], [-3.18, 2.83, 50.61], [-5.7, 4.62, 50.61], [-0.83, 4.65, 50.04], [-7.68, 1.79, 49.43], [-0.68, 3.23, 48.92], [-0.75, 0.37, 48.91], [-3.38, 2.5, 48.81], [-5.61, 4.51, 48.76], [-6.18, 1.63, 48.43], [-4.99, 2.93, 48.09], [-2.0, 2.93, 47.69], [-5.96, 0.08, 47.51], [-1.04, 0.09, 47.11], [-2.23, 4.47, 46.77], [-1.66, 1.66, 46.44], [-7.33, 5.34, 46.4], [-4.71, 3.22, 46.3], [-4.64, 0.39, 46.29], [-3.72, 4.64, 45.75], [-4.77, 1.81, 45.18], [-1.75, 1.8, 44.62], [-7.13, 0.02, 44.62], [-6.31, 1.6, 44.27], [-0.88, 0.35, 43.98], [-3.43, 4.64, 43.94], [-3.43, 1.8, 43.95], [-0.88, 3.2, 43.91], [-6.31, 4.44, 43.63], [-7.13, 2.87, 43.28], [-1.75, 4.65, 43.27], [-4.77, 4.66, 42.72], [-3.72, 1.79, 42.14], [-4.64, 3.23, 41.61], [-4.7, 0.37, 41.6], [-7.33, 2.5, 41.5], [-1.66, 4.51, 41.45], [-2.23, 1.63, 41.12], [-1.04, 2.93, 40.79], [-5.96, 2.93, 40.38], [-2.0, 0.08, 40.21], [-4.99, 0.09, 39.8], [-6.18, 4.47, 39.46], [-5.61, 1.66, 39.13], [-3.38, 5.34, 39.09], [-0.75, 3.22, 38.99], [-0.68, 0.39, 38.98], [-7.68, 4.64, 38.44], [-0.81, 1.81, 37.86], [-5.69, 1.81, 37.32], [-3.18, 0.01, 37.3], [-2.35, 1.6, 36.97], [-4.85, 0.34, 36.67], [-7.41, 4.65, 36.65], [-7.36, 1.83, 36.66], [-4.8, 3.22, 36.69], [-2.39, 4.46, 36.27], [-3.17, 2.84, 35.93], [-5.72, 4.61, 36.02], [-0.85, 4.63, 35.37], [-7.7, 1.95, 34.84], [-0.76, 3.27, 34.23], [-0.5, 0.33, 34.24], [-3.44, 2.3, 34.26], [-5.69, 4.42, 34.14], [-6.29, 1.64, 33.57], [-4.93, 2.83, 33.55], [-6.83, 5.59, 33.37]], "relaxed_positions_A": [[-3.95, 4.26, 7.35], [-1.98, 2.86, 6.84], [-1.98, 5.66, 6.85], [-1.98, 1.42, 7.96], [-3.95, 1.42, 8.32], [-1.98, 2.82, 9.68], [-1.98, 0.03, 9.69], [-1.97, 4.27, 10.91], [-3.95, 1.42, 10.93], [-3.95, 4.27, 11.12], [-1.98, 2.84, 12.4], [-1.98, 0.0, 12.4], [0.0, 1.42, 13.69], [0.0, 4.27, 13.86], [-1.98, 1.42, 13.9], [-1.98, 2.89, 15.11], [-1.98, 5.64, 15.11], [0.0, 4.27, 16.47], [-1.98, 4.27, 16.76], [-1.98, 2.91, 18.03], [-1.98, 5.63, 18.03], [0.0, 1.42, 18.19], [-1.98, 4.27, 20.21], [-3.95, 2.78, 20.37], [-3.95, 0.06, 20.37], [-3.95, 1.42, 21.65], [-1.98, 1.42, 21.93], [0.0, 2.8, 23.29], [0.0, 0.05, 23.29], [-3.95, 4.27, 24.5], [-1.98, 1.42, 24.54], [-1.98, 4.27, 24.72], [-3.95, 2.84, 26.0], [-3.95, 0.0, 26.0], [-1.98, 1.39, 27.26], [-2.02, 4.28, 27.48], [-3.95, 1.42, 27.51], [-3.9, 2.81, 28.78], [-4.02, 5.6, 28.67], [-2.0, 4.34, 30.16], [-3.98, 4.35, 30.44], [-8.0, 2.61, 31.22], [-7.44, 5.4, 31.7], [-1.96, 1.6, 32.57], [-7.91, 4.26, 7.35], [-5.93, 2.86, 6.84], [-5.93, 5.66, 6.85], [-5.93, 1.42, 7.96], [-7.91, 1.42, 8.32], [-5.94, 2.82, 9.68], [-5.93, 0.03, 9.69], [-5.93, 4.27, 10.91], [-7.9, 1.42, 10.93], [-7.91, 4.27, 11.12], [-5.93, 2.84, 12.4], [-5.93, 0.0, 12.4], [-3.95, 1.42, 13.69], [-3.95, 4.27, 13.86], [-5.93, 1.42, 13.9], [-5.93, 2.89, 15.11], [-5.93, 5.64, 15.11], [-3.95, 4.27, 16.47], [-5.93, 4.27, 16.76], [-5.93, 2.91, 18.03], [-5.93, 5.63, 18.03], [-3.95, 1.42, 18.19], [-5.93, 4.27, 20.21], [0.0, 2.78, 20.37], [0.0, 0.06, 20.37], [0.0, 1.42, 21.65], [-5.93, 1.42, 21.93], [-3.95, 2.8, 23.29], [-3.95, 0.05, 23.29], [0.0, 4.27, 24.5], [-5.93, 1.42, 24.54], [-5.93, 4.27, 24.72], [0.0, 2.84, 26.0], [0.0, 0.0, 26.0], [-5.94, 1.46, 27.33], [-5.93, 4.27, 27.43], [-0.02, 1.43, 27.48], [-0.03, 3.01, 28.58], [0.04, 0.08, 28.8], [-5.93, 4.15, 29.92], [-0.04, 4.16, 30.33], [-4.3, 3.03, 31.77], [-4.05, 0.15, 31.45], [-5.94, 1.47, 30.62], [-6.76, 2.73, 54.63], [-5.05, 5.49, 53.79], [-6.47, 4.54, 54.33], [-5.7, 1.56, 53.74], [-3.46, 4.84, 53.92], [-0.47, 2.95, 53.74], [-1.1, 0.18, 53.33], [-7.86, 4.59, 53.09], [-0.84, 1.73, 52.48], [-5.73, 1.72, 51.87], [-2.77, 5.53, 52.4], [-2.43, 1.56, 51.67], [-4.86, 0.13, 51.72], [-7.38, 4.54, 51.28], [-7.4, 1.72, 51.23], [-4.87, 3.07, 51.13], [-2.35, 4.4, 50.99], [-3.16, 2.81, 50.64], [-5.68, 4.6, 50.65], [-0.82, 4.63, 50.07], [-7.67, 1.78, 49.46], [-0.67, 3.22, 48.95], [-0.74, 0.36, 48.94], [-3.37, 2.48, 48.84], [-5.6, 4.49, 48.79], [-6.17, 1.61, 48.46], [-4.98, 2.92, 48.12], [-1.99, 2.91, 47.72], [-5.95, 0.07, 47.55], [-1.02, 0.07, 47.14], [-2.21, 4.46, 46.8], [-1.65, 1.64, 46.47], [-7.32, 5.33, 46.43], [-4.69, 3.2, 46.33], [-4.62, 0.37, 46.32], [-3.7, 4.62, 45.78], [-4.76, 1.8, 45.21], [-1.73, 1.79, 44.65], [-7.12, 0.01, 44.65], [-6.29, 1.58, 44.3], [-0.87, 0.34, 44.02], [-3.41, 4.63, 43.97], [-3.41, 1.78, 43.98], [-0.87, 3.18, 43.95], [-6.29, 4.43, 43.66], [-7.12, 2.85, 43.31], [-1.73, 4.63, 43.3], [-4.76, 4.64, 42.75], [-3.7, 1.78, 42.17], [-4.62, 3.22, 41.64], [-4.69, 0.36, 41.63], [-7.32, 2.48, 41.53], [-1.64, 4.49, 41.49], [-2.21, 1.61, 41.16], [-1.03, 2.92, 40.82], [-5.95, 2.91, 40.41], [-1.99, 0.07, 40.24], [-4.98, 0.07, 39.83], [-6.17, 4.46, 39.49], [-5.6, 1.64, 39.16], [-3.36, 5.33, 39.12], [-0.74, 3.2, 39.02], [-0.67, 0.37, 39.01], [-7.66, 4.62, 38.48], [-0.79, 1.8, 37.89], [-5.68, 1.79, 37.36], [-3.17, -0.01, 37.33], [-2.31, 1.56, 36.97], [-4.83, 0.34, 36.69], [-7.4, 4.66, 36.67], [-7.35, 1.84, 36.67], [-4.79, 3.21, 36.72], [-2.38, 4.44, 36.29], [-3.16, 2.81, 35.97], [-5.7, 4.6, 36.06], [-0.84, 4.62, 35.41], [-7.68, 1.97, 34.86], [-0.72, 3.29, 34.22], [-0.48, 0.33, 34.28], [-3.43, 2.26, 34.3], [-5.65, 4.42, 34.17], [-6.3, 1.64, 33.52], [-4.92, 2.81, 33.6], [-6.83, 5.56, 33.41]], "largest_force_eV_per_A": 0.033}, "notes_on_the_results": {"warnings": ["The slab of Ge₃N₄ carries a field, by which its levels are put 0.13 eV lower at the interface than in its middle. The values are less sure for that.", "Alone, the slab of Ge₃N₄ has states deep in its gap, as a face that isn't fully reconstructed does. Its bare levels, the dipole and the work may therefore be far from a real surface's, and so may the line-up where the crystals hardly bond."]}, "run_times": ["structure search with the learned potential PET-MAD and D3 (172 atoms): 574 s on 16 vCPUs (AMD EPYC).", "r²SCAN+rVV10 potentials and edges of a bulk crystal in our DFT code, 2 runs (22 to 28 atoms): 7 to 26 s each on 16 vCPUs (AMD EPYC).", "HSE06 band edges of a bulk crystal in our DFT code, 2 runs (22 to 28 atoms): 16 s each on 60 vCPUs (AMD EPYC, Intel Xeon).", "r²SCAN+rVV10 relaxation of a slab in our DFT code, 3 runs (84 to 172 atoms): 189 to 720 s each on 16 vCPUs (Intel Xeon).", "r²SCAN+rVV10 single point of a slab in our DFT code, 3 runs (84 to 172 atoms): 85 to 548 s each on 16 vCPUs (Intel Xeon)."]}